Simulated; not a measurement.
{"formula": "Hf10Si7", "space_group": "P-31m", "property": "orbital make-up of the electronic states", "method": {"name": "r²SCAN, with Löwdin's projections of the states", "program": "our DFT code", "known_error": "In our tests on 61 crystals, our DFT code and VASP agreed within 0.05 eV on a centre and 1 point on a share nine times in ten, but another choice of orbitals often changes a share by 10 to 60% of itself, and typically moves a centre by 0.1 eV, or by 0.3 for an early metal's d and 0.7 for a metal's p."}, "notes": ["Our DFT code projects the states on free atoms' orbitals, made orthogonal by Löwdin's method, and our own script averages over energy, so counts and shares are approximate.", "A shell's centre is the mean energy of the middle 80% of its filled states, over all its element's atoms, and its marks are the means around their 10% and 90% points. Its count includes its share of the bonds, so a formally empty shell has one too.", "Energies are from the Fermi level, and states are counted down to −17 eV. A shell may have gaps between its marks, so its centre is a mean and needn't be a level. Weight in a distant band can pull a mark far out, and the centre too.", "Densities of states are of both spins, and are converged to about 5%, except beside narrow peaks and in dips. Those at the Fermi level are averaged over about 0.1 eV, so beside a steep edge they take in its tail.", "The rest of the states lies in shells that aren't named, such as most elements' outer s, or in no orbital, as between the atoms. Most metals' empty p shells aren't projected on, so their neighbours' counts and shares take in part of that weight.", "These states are calculated without spin–orbit coupling, which would split Hf 5d."], "values": {"filled_shells": {"Hf 5d": {"electrons_per_atom": 3.2, "centre_eV": -2.19, "lower_mark_eV": -6.5, "upper_mark_eV": -0.4}, "Si 3p": {"electrons_per_atom": 3.0, "centre_eV": -2.98, "lower_mark_eV": -5.5, "upper_mark_eV": -1.2}}, "states_at_the_fermi_level_per_eV_per_atom": 0.41, "mean_states_per_eV_per_atom_in_ranges_from_the_fermi_level": {"−1.5 to 0 eV": 0.65, "−0.3 to 0 eV": 0.56, "0 to 0.3 eV": 0.37, "0 to 1.5 eV": 0.42}, "shares_at_the_fermi_level_percent": {"Hf 5d": 84, "Si 3p": 9, "the rest": 6}, "states_at_the_fermi_level_per_eV_per_atom_of_its_element": {"Hf 5d": 0.58, "Si 3p": 0.09}}, "structure": {"cell": {"a": 7.967, "c": 5.586}, "sites": [["Hf", "2c", "1/3", "2/3", 0], ["Hf", "2d", "1/3", "2/3", 0.5], ["Hf", "6k", 0.2635, 0, 0.2612], ["Si", "1a", 0, 0, 0], ["Si", "6k", 0.3911, 0, 0.7539]], "relaxed_in": "r²SCAN", "starting_structure": "a guess, made by putting other elements into a known structure and scaling its cell"}, "ground_state": {"method": "r²SCAN", "program": "our DFT code", "energy_above_hull_meV_per_atom": 82, "magnetic_order": "none"}, "notes_on_the_results": {"notes": ["Within 1.5 eV of the Fermi level the density of states, per eV and atom and averaged over about 0.1 eV, is highest (0.90) at −0.40 eV. Within 1.5 eV of the Fermi level it is lowest (0.30) at +1.10 eV."]}, "run_times": {"this_property": ["Our DFT code, r²SCAN single point with density of states (17 atoms, 175 k-points, 1,200-point k-mesh for the density of states): 50 s on 16 vCPUs (AMD EPYC)."]}}